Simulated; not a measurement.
{"formula": "RbLa(SO4)2", "space_group": "P2/c", "property": "Bader charges", "method": {"name": "r²SCAN, with Bader's analysis of the density", "program": "our DFT code", "known_error": "In our tests on over 100 crystals, our DFT code's and VASP's mean charges of an element differed by 0.01 e in the median, and by about 0.3 e at most, in perchlorates, where our DFT code's match a calculation with all the electrons."}, "notes": ["A Bader charge is not an oxidation state: in a salt it's usually smaller, and in an alloy it also counts how the atoms share the space.", "Our own script averages the atoms' charges, and gives any maximum of the density on a bond between two like atoms of a non-metal or metalloid to those atoms.", "The remaining notes are on the crystal's structure and ground state.", "The gap in r²SCAN is typically 20 to 30% too narrow, by our tests."], "caution": "The crystal's structure or ground state is in some doubt; see the notes after the results.", "structure": {"cell": {"a": 8.917, "b": 5.368, "c": 8.029, "beta": 94.78}, "sites": [["Rb", "2e", 0, 0.2012, 0.25], ["La", "2f", 0.5, 0.1258, 0.25], ["S", "4g", 0.2738, 0.3039, 0.8431], ["O", "4g", 0.1364, 0.294, 0.9265], ["O", "4g", 0.2679, 0.1395, 0.6938], ["O", "4g", 0.3092, 0.4371, 0.2955], ["O", "4g", 0.4083, 0.2066, 0.9526]], "relaxed_in": "r²SCAN", "starting_structure": "a guess, made by putting other elements into another crystal's structure, and relaxing or resizing it with learned potentials"}, "values": {"mean_charges_e": {"Rb": 0.92, "La": 2.33, "S": 4.07, "O": -1.42}, "mean_basin_volumes_Å3": {"Rb": 27.2, "La": 18.1, "S": 3.6, "O": 17.2}}, "ground_state": {"method": "r²SCAN", "program": "our DFT code", "energy_above_hull_meV_per_atom": 19, "magnetic_order": "none"}, "notes_on_the_results": {"notes": ["The remaining notes are on the crystal's structure and ground state.", "The crystal lies 19 meV per atom above another structure of this formula, one built by analogy with a form of RbEuS₂O₈, in space group C2/c."]}, "run_times": {"this_property": ["Our DFT code, r²SCAN single point with Bader charges (24 atoms, 120 k-points): 14 s on 16 vCPUs (AMD EPYC)."]}}